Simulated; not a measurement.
{"title": "Ni dissolved in IrAl", "series": ["Guests in IrAl, on the Al site", "Guests in IrAl, on the Ir site", "Ni in intermetallic compounds, on a host atom's site"], "method": "Plane-wave PAW DFT in our DFT code, in a neutral periodic cell of the ideal crystal, of fixed size, at 0 K, with no zero-point energy or spin–orbit coupling. The learned potential PET-OMat-S 1.0 proposed starting structures, and gives none of the values. r²SCAN relaxed them with quicker settings: a 2×2×2 k-mesh, a smearing of 0.2 eV, coarser grids, larger cores for a host's late metals, and plane waves that fade out around 390 eV. r²SCAN's energies are single points at those structures, on a 5×5×5 mesh (interpolated from a coarser one) with that cutoff at 570 eV and a search for lower electronic and magnetic states, and are extrapolated from a smearing of 0.1 eV to none. PBEsol, RPBE and optB86b-vdW gave single points on the coarse mesh, with spin only where r²SCAN has moments and with those structures stretched to each one's own lattice, and take r²SCAN's correction for the mesh.", "definitions": "A solution energy is that of putting one guest atom in the crystal, and is positive where that costs energy. The guest comes from face-centred cubic Ni, whose atoms' moments, in μB, are 0.7 in r²SCAN, 0.6 in PBEsol, 0.7 in RPBE and 0.6 in optB86b-vdW. A removed host atom joins its own pure element (face-centred cubic Ir; face-centred cubic Al), so energies for different sites aren't for one equilibrium. A relaxation volume is by how much the defect would swell a free crystal, from the cell's pressure. The strain energy is roughly what that swelling would take off the solution energy, and hasn't been taken off.", "known_errors": "These solution energies haven't been checked against measurements. In tests, a final mesh 1.6 times as dense moved 9 solution energies by 0.03 eV on average (0.9% of their size, and 0.06 eV at most). Cells of twice the size moved 15 solution energies by 0.05 eV on average (1.4% of their size, and 0.19 eV at most). VASP in our DFT code's place moved 9 solution energies by 0.01 eV on average (0.3% of their size, and 0.03 eV at most).", "doubts": ["Some of these results are doubtful; see the notes after them."], "host": {"name": "IrAl", "structure": "CsCl type", "space_group": "Pm-3m (221)", "r²SCAN lattice constants, Å": [2.994, 2.994, 2.994], "r²SCAN bulk modulus, GPa": 250, "supercell": "108 sites, at least 12.7 Å from their images", "formation energy, eV per atom": {"r²SCAN": -1.04, "PBEsol": -0.93, "RPBE": -0.92, "optB86b-vdW": -0.93}, "r²SCAN mean Bader charges, e": {"Ir": -2.33, "Al": 2.33}}, "sites": {"on the Ir site": {"solution energy, eV": {"against pure Ir": {"r²SCAN": 0.69, "PBEsol": 0.51, "RPBE": 0.54, "optB86b-vdW": 0.52}}, "agreement": "r²SCAN, PBEsol, RPBE and optB86b-vdW put it from 0.51 to 0.69 eV, a spread of 26% of r²SCAN's value.", "in r²SCAN": {"guest's nearest atoms' distances, Å": {"Al": [2.52, 2.53, 2.53, 2.53, 2.53, 2.53, 2.53, 2.53], "Ir": [3.01, 3.01, 3.01, 3.01, 3.01, 3.01]}, "guest's Bader charge, e": -1.05, "guest's Bader volume, Å³": 15.1, "guest's moment, μB": 0.36, "relaxation volume, Å³": -2.7, "those distances in the perfect crystal, Å": {"Al": [2.59, 2.59, 2.59, 2.59, 2.59, 2.59, 2.59, 2.59], "Ir": [2.99, 2.99, 2.99, 2.99, 2.99, 2.99]}, "guest's distance from the site, Å": 0.0, "largest move of a host atom, Å": 0.07, "strain energy of the fixed cell, eV": 0.0, "atoms around the guest (x y z from it, Å)": "Al -1.46 -1.46 -1.46; Al -1.46 -1.46 1.46; Al -1.46 1.46 -1.46; Al 1.46 -1.46 -1.46; Al -1.46 1.46 1.46; Al 1.46 -1.46 1.46; Al 1.46 1.46 -1.46; Al 1.46 1.46 1.46; Ir 0.00 0.00 -3.01; Ir 0.00 3.01 0.00; Ir -3.01 0.00 0.00; Ir 0.00 0.00 3.01; Ir 3.01 0.00 0.00; Ir 0.00 -3.01 0.00"}}, "on the Al site": {"solution energy, eV": {"against pure Al": {"r²SCAN": 1.63, "PBEsol": 1.45, "RPBE": 1.36, "optB86b-vdW": 1.34}}, "agreement": "r²SCAN, PBEsol, RPBE and optB86b-vdW put it from 1.34 to 1.63 eV, a spread of 18% of r²SCAN's value.", "in r²SCAN": {"guest's nearest atoms' distances, Å": {"Ir": [2.61, 2.61, 2.61, 2.61, 2.61, 2.61, 2.61, 2.61], "Al": [2.95, 2.95, 2.95, 2.95, 2.95, 2.96]}, "guest's Bader charge, e": 0.29, "guest's Bader volume, Å³": 9.9, "guest's moment, μB": 0.76, "relaxation volume, Å³": -2.1, "those distances in the perfect crystal, Å": {"Ir": [2.59, 2.59, 2.59, 2.59, 2.59, 2.59, 2.59, 2.59], "Al": [2.99, 2.99, 2.99, 2.99, 2.99, 2.99]}, "guest's distance from the site, Å": 0.0, "largest move of a host atom, Å": 0.04, "strain energy of the fixed cell, eV": 0.0, "atoms around the guest (x y z from it, Å)": "Ir -1.51 1.51 -1.51; Ir 1.51 -1.51 -1.51; Ir -1.51 1.51 1.51; Ir 1.51 1.51 -1.51; Ir 1.51 -1.51 1.51; Ir -1.51 -1.51 -1.51; Ir -1.51 -1.51 1.51; Ir 1.51 1.51 1.51; Al -2.95 0.00 0.00; Al 0.00 2.95 0.00; Al 2.95 0.00 0.00; Al 0.00 -2.95 0.00; Al 0.00 0.00 -2.95; Al 0.00 0.00 2.96"}}}, "notes_on_the_results": {"doubts": ["In r²SCAN this ideal crystal would gain by forming vacancies at any chemical potentials, so a real one probably differs from it, and nothing is given for an equilibrium.", "In r²SCAN the guest and a vacancy on the Ir sites still repel by 0.21 eV when 5.19 Å apart. If that comes from the cell's size, that site's solution, binding and activation energies are off by up to as much.", "In r²SCAN the guest and a vacancy on the Al sites still repel by 0.24 eV when 5.19 Å apart. If that comes from the cell's size, that site's solution, binding and activation energies are off by up to as much."]}, "run_times": ["r²SCAN relaxation of the perfect supercell, in our DFT code (108 atoms): 48 s on 16 vCPUs (AMD EPYC).", "r²SCAN single points at the full cutoff, on the fine mesh with a search for lower electronic states, and on the coarse mesh, in our DFT code, 3 runs (108 atoms): 36 to 147 s each on one H100.", "single points in PBEsol, RPBE, optB86b-vdW, in our DFT code, 3 runs (108 atoms): 11 to 39 s each on one H100.", "relaxations of a reference crystal or molecule in each functional, in our DFT code, 8 runs (1 to 2 atoms): 6 to 21 s each on 8 vCPUs (AMD EPYC).", "a search for single sites' forms with the learned potential PET-OMat-S 1.0, which only proposes structures, 2 runs (108 atoms): 40 to 45 s each on 4 vCPUs (AMD EPYC, Intel Xeon).", "r²SCAN relaxations of one site, in our DFT code, 2 runs (108 atoms): 331 to 526 s each on 8 vCPUs (AMD EPYC 9755, Intel Xeon 6975P-C)."]}